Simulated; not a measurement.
{"reaction": "WF6 + Si(OH)(NH2)3 → W(OSi(NH2)3)F5 + HF", "site": "Si(OH)(NH2)3 stands for a silanol on nitride. The surface is silicon nitride.", "what": "Exchange. It breaks W–F and H–O, and makes W–O and H–F.", "about": "In area-selective deposition, unwanted growth often starts at a few sites or flaws of the surface that should stay bare. This is one first reaction at such a site, of a precursor, a fragment of one, an inhibitor, a co-reactant or a by-product. The second reactant is a small molecule that stands for one site of a surface, and its other groups only cap the bonds that would go on into the solid. It's free in the gas, so it lacks the solid's stiffness, crowding and neighbouring sites, and a cap that bends round and binds can set a value or a trend. Each molecule is taken as a monomer, though some dimerise, as many of Al's do. The entropies and rates are those of two free molecules, so they don't give a chance of sticking to a surface. The reaction was listed by rule, so the same pair may react faster in another way, and its molecules may never have been made. A complex may be held by a cap, and needn't be the lowest. Formulas show which atoms were joined at the start, and no multiple bonds.", "method": {"program": "PySCF 2.15.1, in Gaussian basis sets with density fitting. Elements beyond Kr have scalar-relativistic core potentials, and lighter ones no relativity.", "search": "The learned potential OrbMol-v2 searched each molecule's shapes, conformers and spins. It sought the path from random guesses with the bonds half made, and by drawing the free molecules together, and followed each saddle down on both sides. Isomers of one complex are taken to interconvert freely.", "structures": "The lowest few forms of each molecule and the lowest path's saddles were relaxed in ωB97X-D3(BJ), in def2-TZVP with def2-SVP on C and H. So were that path's intermediates, and the reactants' complex and the deepest one where the potential binds them by over 34 kJ/mol, in one whole spin. That functional also gave the harmonic vibrations (by finite differences), the dipoles, the Mayer bond orders and the Hirshfeld charges, whose free atoms are spherical, spin-restricted Hartree–Fock ones.", "energies": "Single points on those structures in def2-TZVPD, with no counterpoise correction. ωB97M-V is the main method, and each molecule has the spin that is lowest in it. Open shells are unrestricted, and so is a singlet saddle, pair's complex or molecule with a partly filled d shell, where ωB97X-D3(BJ) finds that lower. Those states were tested for stability only in that functional, from which the others start. The d⁰ molecules of Cr, Ru and Os were tested too, unless a doubt says otherwise, but are taken as open shells only where all four functionals prefer that by 8 kJ/mol or more, since exact exchange favours it. Other singlet molecules are restricted and untested. r²SCAN has no exact exchange, and usually puts barriers too low. Spin–orbit coupling is left out, but for the levels of free O, OH and halogen atoms, which are from separate first-order PBE0 runs in our DFT code.", "thermal_terms": "Ideal gases at 1 bar, of rigid rotors with unscaled harmonic vibrations, each in one conformer. The entropy of modes under about 100 cm⁻¹ is damped by Grimme's formula. All the methods share these terms.", "rates": "Transition-state theory from the free reactants over each saddle, with Eckart's tunnelling. That is in series with their meeting, as hard spheres 5 Å across, and with the products' parting, by detailed balance with such a meeting (or for a single product, with its falling apart at kT/h). They're forward rates, in the limit of high pressure, with any complex in a steady state. An error of 10 kJ/mol changes one eightfold at 300 °C. The shared entropies' error can be tenfold too, and isn't in the spread."}, "known_errors": ["Against measurements on small molecules, ωB97M-V missed three of our five marks. Its reaction enthalpies are off by 7 kJ/mol on average (8%) in 27 cases with no transition metal, which passed, and by 20 (24%) in 14 with one, which missed. Its 16 rates of abstraction are off threefold on average, which passed. Its 12 other rates are off twentyfold, and their changes between like cases by 106%, which missed. The worst are its only two of transition metals: Ti(NMe2)4 with NH3 is ten million times too slow, for no known reason, and Fe(CO)4 with H2, which changes spin, 20,000 times too fast. Its 20 activation energies are off by 7 kJ/mol (42%), which missed. In that order CCSD(T), which lacks that Ti case, is off by 6%, 16%, elevenfold, eightfold and 21%. Four more cases have no calculated rate. Nearly all the rates are of silanes and germanes, and none is of Mo, W, Ru, Rh or Ir, nor of an exchange between centres, a silylation, an addition to an oxo or a transfer of O.", "In 47 random cases with a rate, most of them small, a separate search from other random starts gave one over ten times higher in 1 (2%), by 300,000 times, and over ten times lower in 2.", "DFT refines only the potential's lowest saddle for a stage, unless that fails. ", "No site's model was checked against a measurement on a surface. So a small difference between two sites may be chance."], "molecules": {"WF6": {"spin": "singlet", "reacting_bonds": ["W–F 1.84 Å, order 1.09"], "charges_e": ["W +0.99"], "dipole_D": 0.0, "symmetry_number": 24}, "Si(OH)(NH2)3": {"spin": "singlet", "reacting_bonds": ["H–O 0.96 Å, order 0.94"], "dipole_D": 1.44, "symmetry_number": 1}, "W(OSi(NH2)3)F5": {"spin": "singlet", "reacting_bonds": ["W–O 1.80 Å, order 1.36"], "charges_e": ["W +0.95"], "dipole_D": 5.51, "symmetry_number": 1}, "HF": {"spin": "singlet", "reacting_bonds": ["H–F 0.93 Å, order 0.97"], "dipole_D": 1.9, "symmetry_number": 1}}, "reaction_enthalpy_at_298_K_kJ_mol": {"ωB97M-V": -29.7, "PW6B95-D3(BJ)": -36.9, "PBE0-D3(BJ)": -34.0, "r²SCAN-D4": -23.9, "range": "13.0 kJ/mol, 42% of their mean size", "signs": "agree"}, "of_which_zero_point_kJ_mol": -5.7, "reaction_entropy_at_298_K_J_mol_K": -21.1, "ωB97M-V_reaction_free_energy_at_1_bar_kJ_mol": {"100 °C": -21.0, "200 °C": -17.7, "300 °C": -14.3, "400 °C": -10.9}, "paths": [{"whole_spin": "singlet", "tries": 224, "path": "The lowest found. A lower one may exist.", "stages": [{"saddle_between": "the reactants' complex and the products' complex, by descents on the potential, whose saddle is like this one", "imaginary_mode_cm-1": "391i", "enthalpy_over_the_free_reactants_at_298_K_kJ_mol": {"ωB97M-V": 42.9, "PW6B95-D3(BJ)": 40.4, "PBE0-D3(BJ)": 42.0, "r²SCAN-D4": 33.6, "range": "9.3 kJ/mol, 23% of their mean size", "signs": "agree"}, "of_which_zero_point_kJ_mol": -3.1, "entropy_at_298_K_J_mol_K": -167.3, "parting": ["W–F 2.24 Å, order 0.45", "H–O 1.28 Å, order 0.33"], "forming": ["W–O 1.97 Å, order 0.90", "H–F 1.07 Å, order 0.60"], "charge_on_the_first_reactants_atoms_e": -0.11, "structure_Å": "W 0.00 0.00 0.00; F 1.24 -1.37 -0.03; F 1.25 1.36 -0.09; F 0.42 0.41 1.79; F -1.42 1.16 -0.09; F 0.25 0.18 -1.82; F -1.35 -1.41 -1.10; N 0.12 -2.53 2.95; H 0.33 -2.92 3.85; H 0.96 -2.26 2.46; Si -1.34 -1.71 2.66; N -1.83 -0.33 3.52; H -2.31 -0.42 4.40; H -1.31 0.53 3.45; N -2.60 -2.83 2.83; H -2.46 -3.81 2.65; H -3.57 -2.57 2.86; O -1.15 -1.20 1.06; H -1.57 -1.64 -0.07"}], "lowest_complexes_found": [{"what": "the products' complex", "enthalpy_over_the_free_reactants_at_298_K_kJ_mol": {"ωB97M-V": -67.7, "PW6B95-D3(BJ)": -73.2, "PBE0-D3(BJ)": -76.7, "r²SCAN-D4": -68.2, "range": "9.0 kJ/mol, 13% of their mean size", "signs": "agree"}, "entropy_at_298_K_J_mol_K": -152.1, "parting": ["W–F 5.29 Å, order 0.00", "H–O 3.31 Å, order 0.00"], "forming": ["W–O 1.81 Å, order 1.33", "H–F 0.97 Å, order 0.86"], "charge_on_the_first_reactants_atoms_e": -0.23}]}], "rates": {"°C": [100, 200, 300, 400], "log10_rate_constant_cm3_per_molecule_and_s": {"ωB97M-V": [-21.3, -20.0, -19.2, -18.6], "PW6B95-D3(BJ)": [-20.9, -19.7, -18.9, -18.4], "PBE0-D3(BJ)": [-21.1, -19.9, -19.1, -18.5], "r²SCAN-D4": [-20.0, -19.0, -18.3, -17.8], "range": [1.3, 1.0, 0.9, 0.8]}, "ωB97M-V_log10_chance_per_collision": [-11.7, -10.5, -9.7, -9.1], "ωB97M-V_limited_at_300_°C_by": "a saddle", "ωB97M-V_tunnelling_factor_at_the_highest_saddle": [1.1, 1.1, 1.0, 1.0]}, "run_times": ["search over shapes, conformers and spins, with the learned potential OrbMol-v2, 4 runs (2 to 17 atoms): 12 to 123 s each on 4 vCPUs (AMD EPYC, Intel Xeon).", "ωB97X-D3(BJ) relaxations and vibrations, and single points in four functionals, in PySCF, 2 runs (7 to 12 atoms): 212 to 278 s each on 8 vCPUs (AMD EPYC).", "ωB97X-D3(BJ) relaxations and vibrations, and single points in four functionals, in PySCF (17 atoms): 2,412 s on 16 vCPUs (AMD EPYC).", "ωB97X-D3(BJ) relaxations and vibrations, and single points in four functionals, in PySCF (2 atoms): 10 s on 4 vCPUs (AMD EPYC).", "search for a reaction's path, with the learned potential OrbMol-v2, 2 runs (19 atoms): 609 to 755 s each on 16 vCPUs (AMD EPYC).", "ωB97X-D3(BJ) saddle search and vibrations, and single points in four functionals, in PySCF (19 atoms): 2,256 s on 16 vCPUs (Intel Xeon).", "ωB97X-D3(BJ) relaxation of a complex, its vibrations, and single points in four functionals, in PySCF (19 atoms): 2,941 s on 16 vCPUs (AMD EPYC)."]}